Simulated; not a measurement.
{"series": "Adsorption of the β-diketones on Si(100)-(2×1), with one OH and one H on each dimer, and every OH on the same side of the row", "what_changes": "the end groups", "about": "These values are gathered from the members' own records, and the series may have further members that aren't given here. A pair of members is compared in the methods that have both. The methods disagree on it if two put it in opposite orders, each by more than any stated margin, and it's otherwise too close to tell if one is within that margin. Signs are counted likewise. A percentage is null where the mean size is within the margin. Agreement between methods doesn't show that they're right.", "quantities": [{"quantity": "adsorption energy, in eV", "methods_and_checks": ["Plane-wave PAW DFT, with one adsorbate in a periodic slab's cell. A learned potential proposed the poses, r²SCAN+rVV10 relaxed the best, and the other functionals took its lowest structure, which they relaxed again on metals and left as it was elsewhere, so another form may be lower in them. Each value is for the lowest structure found in which the adsorbate stays whole, counted from the clean slab and the free adsorbate, and is negative for binding. A member that reacted in every start, or in effect in its lowest structure, is missing. Reactions weren't searched for and no barrier was calculated, so a member with no remark on a lower product may be only metastable too. Members can also differ in their cell, as each one's coverage shows, and unlike surfaces in their slab's thickness and in how fully they're ended."], "members": [{"member": "Hacac", "note": "0.8 per nm²; hydrogen-bonded; counted from a metastable form of the clean slab; the search also met a lower product of a reaction, at -1.23 eV in r²SCAN+rVV10; its class is unchecked against measurements", "r²SCAN+rVV10": -0.69, "rev-vdW-DF2": -0.65, "RPBE-D3": -0.61, "HSE06-D3": -0.7, "ωB97M-V": -0.72}, {"member": "Htfac", "note": "0.8 per nm²; hydrogen-bonded; counted from a metastable form of the clean slab; the search also met a lower product of a reaction, at -1.19 eV in r²SCAN+rVV10; its class is unchecked against measurements", "r²SCAN+rVV10": -0.69, "rev-vdW-DF2": -0.61, "RPBE-D3": -0.55, "HSE06-D3": -0.64, "ωB97M-V": -0.72}, {"member": "Hhfac", "note": "0.8 per nm²; hydrogen-bonded; counted from a metastable form of the clean slab; the search also met a lower product of a reaction, at -1.58 eV in r²SCAN+rVV10; its class is unchecked against measurements", "r²SCAN+rVV10": -0.67, "rev-vdW-DF2": -0.58, "RPBE-D3": -0.5, "HSE06-D3": -0.59, "ωB97M-V": -0.68}, {"member": "Hthd", "note": "0.4 per nm²; hydrogen-bonded; counted from a metastable form of the clean slab; its class is unchecked against measurements", "r²SCAN+rVV10": -0.84, "rev-vdW-DF2": -0.79, "RPBE-D3": -0.73, "HSE06-D3": -0.88, "ωB97M-V": -0.9}], "agreement": {"margin": 0.05, "all methods": {"on_each_member's_sign": {"agree": 4, "disagree": 0}, "on_each_pair's_order": {"agree": 3, "disagree": 0, "too_close_to_tell": 3}}, "rev-vdW-DF2 against r²SCAN+rVV10": {"on_each_member's_sign": {"agree": 4, "disagree": 0}, "on_each_pair's_order": {"agree": 3, "disagree": 0, "too_close_to_tell": 3}, "mean_difference": 0.065, "mean_absolute_difference_as_percent_of_the_mean_size": 9.0, "mean_absolute_difference_in_changes_between_members_as_percent_of_their_mean_size": 35.3}, "RPBE-D3 against r²SCAN+rVV10": {"on_each_member's_sign": {"agree": 4, "disagree": 0}, "on_each_pair's_order": {"agree": 3, "disagree": 0, "too_close_to_tell": 3}, "mean_difference": 0.125, "mean_absolute_difference_as_percent_of_the_mean_size": 17.3, "mean_absolute_difference_in_changes_between_members_as_percent_of_their_mean_size": 58.8}, "HSE06-D3 against r²SCAN+rVV10": {"on_each_member's_sign": {"agree": 4, "disagree": 0}, "on_each_pair's_order": {"agree": 3, "disagree": 0, "too_close_to_tell": 3}, "mean_difference": 0.02, "mean_absolute_difference_as_percent_of_the_mean_size": 6.2, "mean_absolute_difference_in_changes_between_members_as_percent_of_their_mean_size": 82.4}, "ωB97M-V against r²SCAN+rVV10": {"on_each_member's_sign": {"agree": 4, "disagree": 0}, "on_each_pair's_order": {"agree": 3, "disagree": 0, "too_close_to_tell": 3}, "mean_difference": -0.0325, "mean_absolute_difference_as_percent_of_the_mean_size": 4.5, "mean_absolute_difference_in_changes_between_members_as_percent_of_their_mean_size": 29.4}}}]}